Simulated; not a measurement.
{"material": "amorphous Si₉₂Ti₈ oxynitride with 26% N", "family": "silicate, aluminate and oxynitride glasses", "design": {"Al": 0, "Mg": 0, "Sr": 0, "La": 0, "Y": 0, "Sc": 0, "Ta": 0, "Ti": 8, "nitrogen": 26}, "nominal_atomic_percent": {"Si": 33.21, "Ti": 2.89, "O": 47.28, "N": 16.61}, "method": "One small cell of this glass, which a learned potential quenched from the melt. r²SCAN in the DFT code relaxed the atoms without spin, in a cell whose volume the potential had set, and HSE06 was run on the result. A gap lies between a cell's highest filled and lowest empty levels at Γ, so tail and defect states count. The formation energy is from the elements' crystals and O₂ and N₂ molecules, with no correction. The quench is many orders of magnitude faster than any real melt's, and the glass has no hydrogen or pores, so a deposited film may be denser or lighter. This composition may crystallise, unmix or lose nitrogen when it is really melted.", "check_against_measurements": "None of these values has been checked against measurements.", "atoms_in_the_cell": {"N": 12, "O": 38, "Si": 26, "Ti": 2}, "shows_crystalline_order": false, "formation_energy_ev_per_atom": -2.374, "r2scan_gap_ev": 1.684, "hse06_gap_ev": 2.855, "relaxation": {"converged": true, "steps": 7, "energy_change_ev": -0.174, "largest_force_left_ev_per_angstrom": 0.064}, "structure_from_the_learned_potential": {"cubic_cell_side_angstrom": 10.158, "positions_angstrom": {"N": [[2.372, 1.105, 8.942], [9.359, 10.139, 6.764], [3.031, 2.404, 2.315], [3.624, 7.636, 2.171], [4.584, 2.519, 7.611], [2.426, 8.547, 8.424], [0.099, 9.633, 9.454], [1.856, 9.854, 3.051], [2.259, 3.119, 6.924], [7.296, 3.207, 0.509], [3.738, 4.553, 5.59], [9.57, 1.826, 9.083]], "O": [[5.816, 4.625, 8.863], [9.674, 8.806, 4.417], [9.986, 7.123, 8.609], [6.757, 0.564, 0.953], [6.235, 4.045, 6.171], [1.415, 7.321, 0.482], [8.982, 5.404, 6.867], [2.399, 5.151, 1.715], [0.962, 5.039, 5.342], [2.945, 9.663, 0.684], [2.776, 3.513, 9.79], [4.442, 0.143, 2.823], [5.771, 6.524, 6.293], [2.752, 6.503, 6.666], [4.126, 1.904, 4.81], [0.6, 2.041, 3.661], [8.348, 1.979, 2.687], [7.17, 8.707, 5.738], [0.857, 1.479, 1.146], [8.888, 6.92, 1.366], [4.919, 9.888, 9.25], [8.921, 6.092, 4.333], [6.515, 5.887, 0.912], [9.788, 4.254, 2.482], [5.012, 8.15, 4.398], [6.76, 7.91, 2.445], [6.898, 8.267, 10.061], [5.82, 2.296, 2.724], [7.44, 2.822, 8.041], [1.957, 8.599, 5.493], [1.245, 5.095, 7.941], [7.469, 0.095, 8.629], [1.164, 7.216, 3.077], [4.399, 8.688, 6.748], [4.754, 4.115, 1.121], [5.627, 5.465, 3.889], [8.967, 3.53, 4.859], [9.143, 4.586, 9.303]], "Si": [[1.141, 8.689, 4.091], [6.103, 4.442, 0.3], [3.302, 9.335, 2.211], [2.85, 8.083, 6.816], [6.459, 9.812, 9.784], [0.925, 8.142, 9.275], [4.383, 1.739, 3.196], [9.493, 4.973, 5.41], [8.447, 3.092, 9.302], [8.699, 9.194, 5.679], [5.631, 8.073, 5.87], [2.171, 4.921, 6.507], [2.978, 2.611, 8.404], [7.334, 7.277, 1.075], [7.053, 1.985, 1.704], [9.901, 5.542, 8.218], [9.43, 2.934, 3.415], [3.751, 2.904, 6.063], [3.18, 3.766, 1.198], [0.795, 1.039, 9.752], [5.299, 5.187, 5.469], [1.595, 1.394, 2.57], [9.074, 0.273, 8.365], [3.276, 9.831, 9.264], [2.244, 6.776, 1.749], [6.009, 3.471, 7.691]], "Ti": [[9.702, 6.044, 2.726], [5.281, 7.055, 3.03]]}}, "structure_relaxed_by_dft": {"cubic_cell_side_angstrom": 10.158, "positions_angstrom": {"N": [[2.369, 1.116, 8.963], [9.449, 10.088, 6.806], [3.02, 2.396, 2.299], [3.623, 7.652, 2.19], [4.574, 2.529, 7.595], [2.429, 8.549, 8.421], [0.091, 9.622, 9.482], [1.846, 9.873, 3.06], [2.234, 3.102, 6.905], [7.285, 3.223, 0.506], [3.743, 4.531, 5.588], [9.562, 1.816, 9.089]], "O": [[5.792, 4.595, 8.862], [9.666, 8.808, 4.428], [10.0, 7.122, 8.607], [6.753, 0.585, 0.949], [6.25, 4.052, 6.173], [1.414, 7.322, 0.496], [8.997, 5.424, 6.847], [2.396, 5.164, 1.717], [0.973, 5.043, 5.314], [2.925, 9.663, 0.68], [2.782, 3.536, 9.774], [4.45, 0.146, 2.79], [5.752, 6.525, 6.306], [2.785, 6.49, 6.677], [4.115, 1.888, 4.799], [0.596, 2.058, 3.664], [8.342, 1.97, 2.687], [7.186, 8.708, 5.784], [0.824, 1.488, 1.149], [8.857, 6.856, 1.345], [4.918, 9.912, 9.265], [8.934, 6.059, 4.29], [6.451, 5.916, 0.903], [9.764, 4.254, 2.48], [5.062, 8.153, 4.393], [6.779, 7.902, 2.464], [6.91, 8.287, 10.069], [5.81, 2.315, 2.725], [7.454, 2.824, 8.026], [1.97, 8.572, 5.488], [1.249, 5.094, 7.918], [7.468, 0.091, 8.615], [1.158, 7.208, 3.094], [4.411, 8.704, 6.731], [4.742, 4.138, 1.143], [5.633, 5.499, 3.903], [8.959, 3.525, 4.858], [9.149, 4.583, 9.282]], "Si": [[1.14, 8.701, 4.113], [6.081, 4.452, 0.291], [3.29, 9.341, 2.209], [2.87, 8.06, 6.821], [6.463, 9.83, 9.786], [0.933, 8.139, 9.277], [4.377, 1.738, 3.192], [9.519, 4.954, 5.405], [8.446, 3.095, 9.29], [8.724, 9.203, 5.715], [5.654, 8.071, 5.888], [2.183, 4.9, 6.493], [2.963, 2.619, 8.388], [7.313, 7.276, 1.08], [7.041, 2.006, 1.702], [9.919, 5.539, 8.203], [9.417, 2.93, 3.419], [3.735, 2.888, 6.059], [3.172, 3.767, 1.18], [0.794, 1.031, 9.758], [5.295, 5.18, 5.482], [1.576, 1.401, 2.565], [9.075, 0.26, 8.392], [3.278, 9.842, 9.262], [2.251, 6.788, 1.763], [6.009, 3.458, 7.678]], "Ti": [[9.711, 6.038, 2.71], [5.291, 7.053, 3.043]]}}, "run_times": ["a learned potential's quench at 7 K/ps in LAMMPS, 4 melts to a run, 4 runs (396 to 399 atoms): 3,130 to 5,425 s each on 4 vCPUs (AMD EPYC, Intel Xeon).", "a learned potential's quench of 6 small cells in LAMMPS (83 atoms): 300 s on 4 vCPUs (AMD EPYC).", "r²SCAN relaxation, 6 runs (78 to 83 atoms): 28 to 103 s each on 16 vCPUs (AMD EPYC, Intel Xeon).", "r²SCAN single point, 6 runs (78 to 83 atoms): 6 to 8 s each on 16 vCPUs (AMD EPYC).", "HSE06 single point, 6 runs (78 to 83 atoms): 13 to 22 s each on 16 vCPUs (AMD EPYC, Intel Xeon)."]}